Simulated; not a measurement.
{"formula": "TiMoZn6", "space_group": "P4/mmm", "property": "Bader charges", "method": {"name": "r²SCAN, with Bader's analysis of the density", "program": "our DFT code", "known_error": "In our tests on over 100 crystals, our DFT code's and VASP's mean charges of an element differed by 0.01 e in the median, and by about 0.3 e at most, in perchlorates, where our DFT code's match a calculation with all the electrons."}, "notes": ["Sites are numbered by element in the order of the structure's list, and are given only where an element's atoms differ by 0.05 e or more.", "A Bader charge is not an oxidation state: in a salt it's usually smaller, and in an alloy it also counts how the atoms share the space.", "Our own script averages the atoms' charges, and gives any maximum of the density on a bond between two like atoms of a non-metal or metalloid to those atoms.", "Electrons between the atoms, as in an electride, count as an atom's unless the density has a maximum there."], "caution": "The crystal's structure or ground state is in some doubt; see the notes after the results.", "structure": {"cell": {"a": 3.827, "c": 7.768}, "sites": [["Ti", "1a", 0, 0, 0], ["Mo", "1b", 0, 0, 0.5], ["Zn", "1c", 0.5, 0.5, 0], ["Zn", "1d", 0.5, 0.5, 0.5], ["Zn", "4i", 0, 0.5, 0.2516]], "relaxed_in": "r²SCAN", "starting_structure": "a guess, made by putting other elements into another crystal's structure, and relaxing or resizing it with learned potentials"}, "values": {"mean_charges_e": {"Ti": 1.25, "Mo": 0.24, "Zn": -0.25}, "charges_of_unlike_sites_e": {"Zn1": -0.45, "Zn2": -0.09, "Zn3": -0.24}, "mean_basin_volumes_Å3": {"Ti": 10.9, "Mo": 16.6, "Zn": 14.4}}, "ground_state": {"method": "r²SCAN", "program": "our DFT code", "energy_above_hull_meV_per_atom": 0, "magnetic_order": "none", "kind_of_order_is_decided_in_this_method": false}, "notes_on_the_results": {"notes": ["The remaining notes are on the crystal's structure and ground state.", "The magnetic order is undecided, since the lowest states are too close to rank with confidence."]}, "run_times": {"this_property": ["Our DFT code, r²SCAN single point with Bader charges (8 atoms, 784 k-points): 21 s on 4 vCPUs (AMD EPYC)."]}}